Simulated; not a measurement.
{"reaction": "Rh(MeCp)(chd) + OH → Rh(cyclo[C(CH2)CHCHCHCH])(chd) + H2O", "what": "Abstraction in the gas: OH takes H from C.", "abbreviations": {"MeCp": "methylcyclopentadienyl, C6H7", "chd": "1,3-cyclohexadiene, C6H8"}, "about": "One reaction of two uncharged molecules in the gas. The first is a precursor for atomic layer or chemical vapour deposition, a fragment of one or the product of its earlier exchanges, and the other a co-reactant, etchant, by-product or radical that it may meet. Such reactions run where doses overlap, and are only analogues of those on a surface. The reaction was listed by rule, so the same pair may react faster in another way, and its molecules may never have been made. Each is taken as a monomer, though some, such as BH3 and many of Al's, dimerise. Formulas show which atoms are joined, and no multiple bonds.", "method": {"program": "PySCF 2.15.1, in Gaussian basis sets with density fitting. Elements beyond Kr have scalar-relativistic core potentials, and lighter ones no relativity.", "search": "The learned potential OrbMol-v2 searched each molecule's shapes, conformers and spins. It sought the path from random guesses with the bonds half made, and by drawing the free molecules together, and followed each saddle down on both sides. Isomers of one complex are taken to interconvert freely.", "structures": "The lowest few forms of each molecule and the lowest path's saddles were relaxed in ωB97X-D3(BJ), in def2-TZVP with def2-SVP on C and H. So were that path's intermediates, and the reactants' complex and the deepest one where the potential binds them by over 34 kJ/mol, in one whole spin. That functional also gave the harmonic vibrations (by finite differences), the dipoles, the Mayer bond orders and the Hirshfeld charges, whose free atoms are spherical, spin-restricted Hartree–Fock ones.", "energies": "Single points on those structures in def2-TZVPD, with no counterpoise correction. ωB97M-V is the main method, and each molecule has the spin that is lowest in it. Open shells are unrestricted, and so is a singlet saddle, pair's complex or molecule with a partly filled d shell, where ωB97X-D3(BJ) finds that lower. Those states were tested for stability only in that functional, from which the others start. The d⁰ molecules of Cr, Ru and Os were tested too, unless a doubt says otherwise, but are taken as open shells only where all four functionals prefer that by 8 kJ/mol or more, since exact exchange favours it. Other singlet molecules are restricted and untested. r²SCAN has no exact exchange, and usually puts barriers too low. Spin–orbit coupling is left out, but for the levels of free O, OH and halogen atoms, which are from separate first-order PBE0 runs in our DFT code.", "thermal_terms": "Ideal gases at 1 bar, of rigid rotors with unscaled harmonic vibrations, each in one conformer. The entropy of modes under about 100 cm⁻¹ is damped by Grimme's formula. All the methods share these terms."}, "known_errors": ["Against measurements on small molecules, ωB97M-V missed three of our five marks. Its reaction enthalpies are off by 7 kJ/mol on average (8%) in 27 cases with no transition metal, which passed, and by 20 (24%) in 14 with one, which missed. Its 16 rates of abstraction are off threefold on average, which passed. Its 12 other rates are off twentyfold, and their changes between like cases by 106%, which missed. The worst are its only two of transition metals: Ti(NMe2)4 with NH3 is ten million times too slow, for no known reason, and Fe(CO)4 with H2, which changes spin, 20,000 times too fast. Its 20 activation energies are off by 7 kJ/mol (42%), which missed. In that order CCSD(T), which lacks that Ti case, is off by 6%, 16%, elevenfold, eightfold and 21%. Four more cases have no calculated rate. Nearly all the rates are of silanes and germanes, and none is of Mo, W, Ru, Rh or Ir, nor of an exchange between centres, a silylation, an addition to an oxo or a transfer of O.", "In 47 random cases with a rate, most of them small, a separate search from other random starts gave one over ten times higher in 1 (2%), by 300,000 times, and over ten times lower in 2.", "DFT refines only the potential's lowest saddle for a stage, unless that fails. "], "molecules": {"Rh(MeCp)(chd)": {"spin": "singlet", "reacting_bonds": ["C–H 1.10 Å, order 0.96"], "charges_e": ["Rh +0.33", "C -0.11"], "dipole_D": 0.48, "symmetry_number": 1}, "OH": {"spin": "doublet", "dipole_D": 1.75, "symmetry_number": 1}, "Rh(cyclo[C(CH2)CHCHCHCH])(chd)": {"spin": "doublet", "charges_e": ["Rh +0.33"], "dipole_D": 0.51, "symmetry_number": 1}, "H2O": {"spin": "singlet", "reacting_bonds": ["O–H 0.96 Å, order 1.00"], "dipole_D": 2.05, "symmetry_number": 2}}, "reaction_enthalpy_at_298_K_kJ_mol": {"ωB97M-V": -105.6, "PW6B95-D3(BJ)": -113.3, "PBE0-D3(BJ)": -110.5, "r²SCAN-D4": -118.5, "range": "12.9 kJ/mol, 12% of their mean size", "signs": "agree"}, "of_which_zero_point_kJ_mol": -2.9, "reaction_entropy_at_298_K_J_mol_K": 7.3, "ωB97M-V_reaction_free_energy_at_1_bar_kJ_mol": {"100 °C": -108.4, "200 °C": -109.2, "300 °C": -110.1, "400 °C": -111.0}, "paths": [{"whole_spin": "doublet", "tries": 224, "path": "The lowest found, which DFT didn't confirm whole, so it has no rate. A lower one may exist.", "stages": [{"no_saddle_in_DFT": "The potential has one between the reactants' complex and the products' complex. DFT converged no saddle from it.", "electronic_energy_of_the_potentials_saddle_over_the_free_reactants_kJ_mol": {"ωB97M-V": 8.4, "PW6B95-D3(BJ)": -10.4, "PBE0-D3(BJ)": -2.6, "r²SCAN-D4": -24.1, "range": "32.5 kJ/mol, 286% of their mean size", "signs": "differ"}}], "lowest_complexes_found": [{"what": "the reactants' complex", "enthalpy_over_the_free_reactants_at_298_K_kJ_mol": {"signs": "agree"}, "entropy_at_298_K_J_mol_K": -140.4, "parting": ["C–H 1.10 Å, order 0.93"], "forming": ["O–H 2.27 Å, order 0.03"], "other_bonds_between_the_two": ["Rh–O 2.09 Å, order 0.68"], "charge_on_the_first_reactants_atoms_e": 0.33, "spin_on_them": 0.87}]}], "run_times": ["search over shapes, conformers and spins, with the learned potential OrbMol-v2, 2 runs (27 to 28 atoms): 133 to 198 s each on 16 vCPUs (AMD EPYC).", "ωB97X-D3(BJ) relaxations and vibrations, and single points in four functionals, in PySCF, 2 runs (27 to 28 atoms): 5,480 to 8,157 s each on 8 vCPUs (AMD EPYC, Intel Xeon).", "search over shapes, conformers and spins, with the learned potential OrbMol-v2, 2 runs (2 to 3 atoms): 9 to 13 s each on 4 vCPUs (Intel Xeon).", "ωB97X-D3(BJ) relaxations and vibrations, and single points in four functionals, in PySCF, 2 runs (2 to 3 atoms): 7 to 18 s each on 4 vCPUs (AMD EPYC).", "search for a reaction's path, with the learned potential OrbMol-v2, 2 runs (30 atoms): 1,776 to 1,856 s each on 16 vCPUs (AMD EPYC, Intel Xeon).", "ωB97X-D3(BJ) saddle search and vibrations, and single points in four functionals, in PySCF (30 atoms): 43,129 s on 16 vCPUs (AMD EPYC).", "ωB97X-D3(BJ) relaxation of a complex, its vibrations, and single points in four functionals, in PySCF (30 atoms): 6,709 s on 16 vCPUs (AMD EPYC)."]}